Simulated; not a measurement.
{"formula": "TiNF", "space_group": "P4/nmm", "property": "Bader charges", "method": {"name": "r²SCAN, with Bader's analysis of the density", "program": "our DFT code", "known_error": "In our tests on over 100 crystals, our DFT code's and VASP's mean charges of an element differed by 0.01 e in the median, and by about 0.3 e at most, in perchlorates, where our DFT code's match a calculation with all the electrons."}, "notes": ["A Bader charge is not an oxidation state: in a salt it's usually smaller, and in an alloy it also counts how the atoms share the space.", "Our own script averages the atoms' charges, and gives any maximum of the density on a bond between two like atoms of a non-metal or metalloid to those atoms."], "caution": "The crystal's structure or ground state is in some doubt; see the notes after the results.", "values": {"mean_charges_e": {"Ti": 2.2, "N": -1.52, "F": -0.67}, "mean_basin_volumes_Å3": {"Ti": 7.8, "N": 13.8, "F": 13.4}}, "structure": {"origin_choice": 2, "cell": {"a": 3.772, "c": 4.925}, "sites": [["Ti", "2c", 0.25, 0.25, 0.1364], ["N", "2a", 0.75, 0.25, 0], ["F", "2c", 0.25, 0.25, 0.4988]], "relaxed_in": "r²SCAN", "starting_structure": "a guess, made by putting other elements into another crystal's structure, and relaxing or resizing it with learned potentials"}, "ground_state": {"method": "r²SCAN", "program": "our DFT code", "energy_above_hull_meV_per_atom": 31, "magnetic_order": "none"}, "notes_on_the_results": {"notes": ["The remaining notes are on the crystal's structure and ground state.", "The crystal's relaxation began in space group P2_1/c with 12 atoms in the primitive cell, and ended within 0.03 Å of the higher symmetry of space group P4/nmm.", "Only estimates put some other structures of this formula higher, so one may still be lower. They rest partly on a stored DFT result in VASP's r²SCAN, shifted by a fit to the scale of our DFT code's r²SCAN, and partly on a structure that a learned potential relaxed, and DFT didn't.", "At its size, the gap in r²SCAN is typically 20 to 40% too narrow, by our tests, and can be under half the real one."]}, "run_times": {"this_property": ["Our DFT code, r²SCAN single point with Bader charges (6 atoms, 490 k-points): 15 s on 4 vCPUs (Intel Xeon)."]}}